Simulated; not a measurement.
{"formula": "FrRbVSe3", "space_group": "C2/m", "property": "altermagnetism and spin splitting", "method": {"name": "r²SCAN+rVV10", "program": "dft", "known_error": "Its classing of a given order agreed with a second analysis for all 137 antiferromagnets in our tests, so it is as sure as the calculated order and structure."}, "notes": ["The values leave out spin–orbit coupling.", "The remaining notes are on the crystal's structure and ground state.", "Nearly all the compounds of Fr from which the hull is built are copies of like elements' compounds, so a missing competing phase is likelier than usual.", "Without a U, the gap in r²SCAN+rVV10 of a compound with moments on an open d shell can be several times too narrow.", "r²SCAN+rVV10 can choose the wrong magnetic order, or give one to a crystal that really has none."], "structure": {"cell": {"a": 14.092, "b": 7.351, "c": 10.267, "beta": 126.91}, "sites": [["Fr", "4i", 0.2062, 0, 0.8227], ["Rb", "4i", 0.4176, 0, 0.6478], ["V", "4i", 0.1106, 0, 0.1716], ["Se", "4g", 0, 0.2515, 0], ["Se", "4i", 0.1125, 0, 0.3939], ["Se", "4i", 0.298, 0, 0.2425]], "relaxed_in": "r²SCAN+rVV10", "starting_structure": "a guess, made by putting other elements into another crystal's structure, with its cell estimated from like compounds, by learned potentials and a fit to DFT's volumes"}, "values": {"is_altermagnet": false, "largest_spin_moment_within_a_sphere_μB": 0.55}, "ground_state": {"method": "r²SCAN+rVV10", "program": "dft", "energy_above_hull_meV_per_atom": 9, "magnetic_order": "antiferromagnetic"}, "notes_on_the_results": {"notes": ["In the calculated order, spins are opposed in all of the V–V pairs at 2.99 Å. The real crystal's pattern can be another.", "It isn't an altermagnet, since a translation takes one spin's atoms to the other's, which makes the two spins' bands the same at every k-point. None of the orders that were searched is one."]}}